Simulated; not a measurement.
{"material": "Immm RbO(011) on P6₃/mmc BN(0001)", "family": "junctions of semiconductors and insulators", "design": {"substrate": "BN", "film": "RbO", "fit": 1}, "method": "One abrupt interface between two stoichiometric slabs in vacuum, at 0 K, with the film strained to the substrate. Indices are on the axes of each space group's standard setting. Each crystal was relaxed beforehand in r²SCAN+rVV10 in VASP. The learned potential PET-MAD ranked its faces and endings, and with D3 chose the arrangement, and but for magnetic metals and some other magnets set the film's thinning and inner displacements and each slab's far face, which DFT holds as they are. r²SCAN+rVV10 in our DFT code (PAW, 480 eV, dipole correction) relaxed up to 6 Å on each side of the interface, and the same atoms of each slab alone, for up to three pairs of endings. The values are those of the pair with the highest work of separation less the cost of its two cuts, which is the potential's less what the bare slabs gain in DFT. Band edges are those of the unstrained bulk crystals in HSE06, plus any spin–orbit shift from r²SCAN in VASP, lined up by the atoms' potentials in each slab's middle, and followed to the interface along any field there.", "check_against_measurements": {"summary": "The valence offsets were compared with published measurements on 103 pairs, whatever face was measured, and the conduction offsets on 40, many of them derived from measured gaps. They were 0.91 and 0.93 eV off (root mean square). Half of the valence offsets were within 0.38 eV, but 19 missed by over 1 eV, and the worst by 3.9 eV. Sorted afterwards, those with a face that is said to be made neutral by a partly filled plane, or with a warning of a field, did no better than predicting no change, and those with a gap of over 6 eV were about 1.2 eV off. The work and the dipole are unchecked. About a fifth of the library was added after this comparison: most of its magnets, ordered alloys and semimetals, every crystal of over 24 atoms, and those with Pr, Nd or a noble gas.", "properties": {"valence offset": {"bar": "missed, with a mean error in a change of 0.92 eV, against a bar of 0.35 and 1.76 for predicting no change", "least_change_taken_as_resolved": "0.95 eV"}, "conduction offset": {"bar": "missed, with a mean error in a change of 0.70 eV, against a bar of 0.35 and 1.42 for predicting no change", "least_change_taken_as_resolved": "0.95 eV"}}}, "known_limit": "Our DFT code often warns that a k-mesh, which is shifted off Γ, lacks the crystal's symmetry. For 107 bulk crystals with that warning, the HSE06 gaps were within 0.1 eV of VASP's. Its effect on the slabs is untested.", "warnings": ["Nothing tests how far the two crystals would react in time, or whether this interface could be grown. Other faces, endings or oxygen contents can give very different values."], "substrate": {"formula": "BN", "space_group": "P6_3/mmc", "lattice_lengths_A": [2.502, 2.502, 6.471], "face": "(0001)", "cells_in_the_ending": 1, "outer_planes_before_relaxing": "BN, BN at 3.2 Å", "on_the_relaxed_bare_face": "each element's outermost atom lies at a depth of 0.0 Å for B and 0.0 Å for N", "hse06_gap_eV": 5.52, "r2scan_rvv10_gap_without_spin_orbit_coupling_eV": 4.72, "spin_orbit_coupling_included": false, "bare_ionisation_energy_eV": 6.59, "bare_electron_affinity_eV": 1.07}, "film": {"formula": "RbO", "space_group": "Immm", "lattice_lengths_A": [4.14, 5.951, 7.025], "face": "(011)", "cells_in_the_ending": 1, "outer_planes_before_relaxing": "Rb, O at 0.5 Å, O at 1.7 Å, Rb at 2.2 Å", "on_the_relaxed_bare_face": "each element's outermost atom lies at a depth of 0.0 Å for Rb and 0.6 Å for O", "note": "The lattice lengths are the unstrained crystal's, and the bare levels the strained film's.", "hse06_gap_eV": 3.5, "r2scan_rvv10_gap_without_spin_orbit_coupling_eV": 2.21, "spin_orbit_coupling_included": true, "bare_ionisation_energy_eV": 2.63, "bare_electron_affinity_eV": -0.87}, "fit": "4 cells of RbO(011) on 14 of BN(0001), with [1-11] along [11-20], in 75.9 Å² and 232 atoms; the film is strained by +1.5% and −1.9% in the plane and +0.1% along its normal", "values": {"valence_offset_eV": 3.83, "conduction_offset_eV": 1.82, "work_of_separation_J_per_m2": 0.24, "shortest_distance_across_A": 3.24, "interface_dipole_eV": -0.12, "alignment": "staggered (type II), with the lower conduction edge in BN and the higher valence edge in RbO"}, "standard_errors": {}, "definitions": {"valence_offset_eV": "The film's valence edge less the substrate's.", "conduction_offset_eV": "The film's conduction edge less the substrate's.", "work_of_separation_J_per_m2": "The energy to part the interface into two relaxed slabs, with the film still strained.", "shortest_distance_across_A": "The shortest distance between an atom of the substrate and one of the film.", "interface_dipole_eV": "How far joining raises the film's levels against the substrate's, from where a common vacuum level puts them."}, "search": ["the learned potential PET-MAD, with D3's dispersion, relaxed 32 placings, and has a work of separation of 0.36 J/m² for this one", "BN ends, before relaxing and in one cell of its face, in BN, BN at 3.2 Å", "RbO ends, before relaxing and in one cell of its face, in Rb, O at 0.5 Å, O at 1.7 Å, Rb at 2.2 Å"], "other_endings": [], "bonding": "shortest distance across 3.24 Å (Rb–B, the film's atom first); contacts within 1.17 times their covalent radii and 0.7 Å of both atoms' shortest: Rb–B 7.9 per nm² at 3.24–3.54 Å, Rb–N 5.3 per nm² at 3.28–3.35 Å", "structure": {"cell_A": [[-5.005, 0.0, 0.0], [1.251, -15.169, 0.0], [0.0, 0.0, 50.4]], "symbols": "B N B N B N B N B N B N B N B N B N B N B N B N B N B N B N B N B N B N B N B N B N B N B N B N B N B N B N B N B N B N B N B N B N B N B N B N B N B N B N B N B N B N B N B N B N B N B N B N B N B N B N B N B N B N B N B N B N B N B N B N B N B N B N B N B N B N B N B N B N B N B N B N B N B N B N B N B N B N B N B N B N B N B N B N Rb O O Rb Rb O O Rb Rb O O Rb Rb O O Rb Rb O O Rb Rb O O Rb Rb O O Rb Rb O O Rb Rb O O Rb Rb O O Rb Rb O O Rb Rb O O Rb Rb O O Rb Rb O O Rb Rb O O Rb Rb O O Rb", "substrate_atoms": 168, "positions_from_the_learned_potential_A": [[-2.49, -11.56, 7.34], [-1.23, -12.28, 7.34], [-1.26, -12.29, 10.67], [-2.51, -11.57, 10.67], [-2.5, -11.56, 14.03], [-1.25, -12.28, 14.03], [-1.25, -12.28, 17.27], [-2.5, -11.56, 17.27], [-2.51, -11.55, 20.62], [-1.26, -12.27, 20.63], [-1.31, -12.28, 23.99], [-2.56, -11.55, 24.0], [-3.74, -9.39, 7.34], [-2.49, -10.11, 7.34], [-2.51, -10.12, 10.67], [-3.76, -9.4, 10.67], [-3.75, -9.39, 14.03], [-2.5, -10.11, 14.03], [-2.5, -10.11, 17.27], [-3.75, -9.39, 17.27], [-3.76, -9.39, 20.62], [-2.51, -10.11, 20.62], [-2.56, -10.11, 23.99], [-3.81, -9.39, 24.01], [0.02, -11.56, 7.34], [-3.74, -12.28, 7.34], [-3.76, -12.29, 10.67], [-0.01, -11.57, 10.67], [-0.0, -11.56, 14.03], [-3.75, -12.28, 14.03], [-3.75, -12.28, 17.27], [-0.0, -11.56, 17.27], [-0.01, -11.55, 20.62], [-3.76, -12.27, 20.63], [-3.81, -12.28, 23.96], [-0.06, -11.56, 23.99], [-1.23, -9.39, 7.34], [0.02, -10.11, 7.34], [-0.01, -10.12, 10.67], [-1.26, -9.4, 10.67], [-1.25, -9.39, 14.03], [-0.0, -10.11, 14.03], [-0.0, -10.11, 17.27], [-1.25, -9.39, 17.27], [-1.26, -9.38, 20.62], [-0.01, -10.11, 20.62], [-0.06, -10.11, 23.99], [-1.31, -9.39, 23.99], [-2.49, -7.22, 7.34], [-1.23, -7.95, 7.34], [-1.26, -7.96, 10.67], [-2.51, -7.23, 10.67], [-2.5, -7.22, 14.03], [-1.25, -7.95, 14.03], [-1.25, -7.95, 17.27], [-2.5, -7.22, 17.27], [-2.51, -7.22, 20.62], [-1.26, -7.94, 20.62], [-1.31, -7.95, 23.98], [-2.56, -7.22, 23.98], [-3.74, -5.06, 7.34], [-2.49, -5.78, 7.34], [-2.51, -5.79, 10.67], [-3.76, -5.07, 10.67], [-3.75, -5.06, 14.03], [-2.5, -5.78, 14.03], [-2.5, -5.78, 17.27], [-3.75, -5.06, 17.27], [-3.76, -5.05, 20.63], [-2.51, -5.77, 20.63], [-2.56, -5.78, 23.99], [-3.81, -5.06, 24.02], [0.02, -7.22, 7.34], [-3.74, -7.95, 7.34], [-3.76, -7.96, 10.67], [-0.01, -7.23, 10.67], [-0.0, -7.22, 14.03], [-3.75, -7.95, 14.03], [-3.75, -7.95, 17.27], [-0.0, -7.22, 17.27], [-0.01, -7.22, 20.62], [-3.76, -7.94, 20.62], [-3.81, -7.94, 23.97], [-0.06, -7.22, 23.99], [-1.23, -5.06, 7.34], [0.02, -5.78, 7.34], [-0.01, -5.79, 10.67], [-1.26, -5.07, 10.67], [-1.25, -5.06, 14.03], [-0.0, -5.78, 14.03], [-0.0, -5.78, 17.27], [-1.25, -5.06, 17.27], [-1.26, -5.05, 20.63], [-0.0, -5.77, 20.63], [-0.06, -5.78, 23.99], [-1.31, -5.06, 23.99], [-2.49, -2.89, 7.34], [-1.23, -3.61, 7.34], [-1.26, -3.62, 10.67], [-2.51, -2.9, 10.67], [-2.5, -2.89, 14.03], [-1.25, -3.61, 14.03], [-1.25, -3.61, 17.27], [-2.5, -2.89, 17.27], [-2.5, -2.88, 20.63], [-1.25, -3.61, 20.64], [-1.31, -3.61, 23.96], [-2.56, -2.89, 23.98], [-3.74, -0.72, 7.34], [-2.49, -1.44, 7.34], [-2.51, -1.45, 10.67], [-3.76, -0.73, 10.67], [-3.75, -0.72, 14.03], [-2.5, -1.44, 14.03], [-2.5, -1.44, 17.27], [-3.75, -0.72, 17.27], [-3.76, -0.72, 20.63], [-2.51, -1.44, 20.64], [-2.56, -1.45, 23.98], [-3.81, -0.72, 24.01], [0.02, -2.89, 7.34], [-3.74, -3.61, 7.34], [-3.76, -3.62, 10.67], [-0.01, -2.9, 10.67], [-0.0, -2.89, 14.03], [-3.75, -3.61, 14.03], [-3.75, -3.61, 17.27], [-0.0, -2.89, 17.27], [-0.0, -2.88, 20.63], [-3.76, -3.6, 20.64], [-3.81, -3.61, 24.0], [-0.06, -2.89, 23.99], [-1.23, -0.72, 7.34], [0.02, -1.44, 7.34], [-0.01, -1.45, 10.67], [-1.26, -0.73, 10.67], [-1.25, -0.72, 14.03], [-0.0, -1.44, 14.03], [-0.0, -1.44, 17.27], [-1.25, -0.72, 17.27], [-1.25, -0.72, 20.63], [-0.0, -1.44, 20.64], [-0.06, -1.44, 24.0], [-1.31, -0.72, 24.01], [-1.23, -13.72, 7.34], [0.02, -14.45, 7.34], [-0.01, -14.46, 10.67], [-1.26, -13.73, 10.67], [-1.25, -13.72, 14.03], [-0.0, -14.45, 14.03], [-0.0, -14.45, 17.27], [-1.25, -13.72, 17.27], [-1.26, -13.72, 20.62], [-0.0, -14.44, 20.63], [-0.06, -14.45, 23.99], [-1.31, -13.72, 24.01], [-3.74, -13.72, 7.34], [-2.49, -14.45, 7.34], [-2.51, -14.46, 10.67], [-3.76, -13.73, 10.67], [-3.75, -13.72, 14.03], [-2.5, -14.45, 14.03], [-2.5, -14.45, 17.27], [-3.75, -13.72, 17.27], [-3.76, -13.72, 20.63], [-2.51, -14.44, 20.63], [-2.56, -14.45, 23.98], [-3.81, -13.72, 23.97], [-3.5, -11.76, 43.06], [-1.07, -12.97, 42.5], [-1.98, -13.35, 41.35], [0.47, -14.55, 40.81], [-2.05, -13.34, 38.5], [0.39, -14.56, 37.97], [-2.05, -11.1, 36.78], [0.39, -12.33, 36.26], [-2.14, -11.13, 33.95], [0.3, -12.35, 33.43], [-0.57, -12.68, 32.24], [-3.13, -13.9, 31.7], [-0.68, -12.67, 29.37], [-3.22, -13.86, 28.88], [0.88, -14.24, 27.75], [-3.31, -11.65, 27.12], [-3.19, -0.39, 43.06], [-0.76, -1.59, 42.5], [-1.67, -1.97, 41.35], [-4.22, -3.17, 40.81], [-1.74, -1.96, 38.5], [-4.3, -3.18, 37.97], [-0.48, -14.89, 36.78], [-4.3, -0.95, 36.26], [-0.58, -14.92, 33.95], [-4.39, -0.97, 33.43], [-0.26, -1.31, 32.24], [-2.82, -2.52, 31.7], [-0.36, -1.29, 29.37], [-2.9, -2.47, 28.88], [-3.8, -2.85, 27.75], [-2.96, -0.26, 27.11], [-1.62, -4.18, 43.06], [-4.2, -5.38, 42.5], [-0.11, -5.76, 41.35], [-2.66, -6.96, 40.81], [-0.17, -5.75, 38.5], [-2.74, -6.97, 37.97], [-0.17, -3.51, 36.78], [-2.74, -4.74, 36.26], [-0.26, -3.54, 33.95], [-2.83, -4.76, 33.43], [-3.7, -5.1, 32.24], [-1.25, -6.31, 31.7], [-3.78, -5.09, 29.36], [-1.31, -6.27, 28.86], [-2.21, -6.64, 27.72], [-1.39, -4.05, 27.12], [-0.06, -7.97, 43.06], [-2.64, -9.17, 42.5], [-3.55, -9.56, 41.35], [-1.09, -10.76, 40.81], [-3.62, -9.54, 38.5], [-1.17, -10.76, 37.97], [-3.61, -7.31, 36.78], [-1.18, -8.54, 36.26], [-3.7, -7.34, 33.95], [-1.26, -8.56, 33.43], [-2.14, -8.89, 32.24], [0.31, -10.1, 31.7], [-2.24, -8.86, 29.36], [0.21, -10.06, 28.87], [-0.7, -10.44, 27.75], [0.16, -7.87, 27.09]], "relaxed_positions_A": [[-2.49, -11.56, 7.34], [-1.23, -12.28, 7.34], [-1.26, -12.29, 10.67], [-2.51, -11.57, 10.67], [-2.5, -11.56, 14.03], [-1.25, -12.28, 14.03], [-1.25, -12.28, 17.27], [-2.5, -11.56, 17.27], [-2.51, -11.55, 20.61], [-1.26, -12.28, 20.61], [-1.3, -12.28, 23.94], [-2.55, -11.56, 23.94], [-3.74, -9.39, 7.34], [-2.49, -10.11, 7.34], [-2.51, -10.12, 10.67], [-3.76, -9.4, 10.67], [-3.75, -9.39, 14.03], [-2.5, -10.11, 14.03], [-2.5, -10.11, 17.27], [-3.75, -9.39, 17.27], [-3.77, -9.39, 20.61], [-2.51, -10.11, 20.61], [-2.55, -10.11, 23.94], [-3.81, -9.39, 23.95], [0.02, -11.56, 7.34], [-3.74, -12.28, 7.34], [-3.76, -12.29, 10.67], [-0.01, -11.57, 10.67], [0.0, -11.56, 14.03], [-3.75, -12.28, 14.03], [-3.75, -12.28, 17.27], [0.0, -11.56, 17.27], [-0.01, -11.55, 20.61], [-3.77, -12.27, 20.61], [-3.81, -12.28, 23.92], [-0.05, -11.56, 23.94], [-1.23, -9.39, 7.34], [0.02, -10.11, 7.34], [-0.01, -10.12, 10.67], [-1.26, -9.4, 10.67], [-1.25, -9.39, 14.03], [0.0, -10.11, 14.03], [0.0, -10.11, 17.27], [-1.25, -9.39, 17.27], [-1.26, -9.39, 20.61], [-0.01, -10.11, 20.61], [-0.06, -10.11, 23.95], [-1.3, -9.39, 23.94], [-2.49, -7.22, 7.34], [-1.23, -7.95, 7.34], [-1.26, -7.96, 10.67], [-2.51, -7.23, 10.67], [-2.5, -7.22, 14.03], [-1.25, -7.95, 14.03], [-1.25, -7.95, 17.27], [-2.5, -7.22, 17.27], [-2.51, -7.22, 20.61], [-1.26, -7.94, 20.61], [-1.31, -7.94, 23.93], [-2.56, -7.22, 23.92], [-3.74, -5.06, 7.34], [-2.49, -5.78, 7.34], [-2.51, -5.79, 10.67], [-3.76, -5.07, 10.67], [-3.75, -5.06, 14.03], [-2.5, -5.78, 14.03], [-2.5, -5.78, 17.27], [-3.75, -5.06, 17.27], [-3.76, -5.05, 20.61], [-2.51, -5.77, 20.61], [-2.56, -5.78, 23.94], [-3.81, -5.05, 23.95], [0.02, -7.22, 7.34], [-3.74, -7.95, 7.34], [-3.76, -7.96, 10.67], [-0.01, -7.23, 10.67], [0.0, -7.22, 14.03], [-3.75, -7.95, 14.03], [-3.75, -7.95, 17.27], [0.0, -7.22, 17.27], [-0.01, -7.22, 20.61], [-3.76, -7.94, 20.61], [-3.81, -7.94, 23.92], [-0.05, -7.22, 23.93], [-1.23, -5.06, 7.34], [0.02, -5.78, 7.34], [-0.01, -5.79, 10.67], [-1.26, -5.07, 10.67], [-1.25, -5.06, 14.03], [0.0, -5.78, 14.03], [0.0, -5.78, 17.27], [-1.25, -5.06, 17.27], [-1.26, -5.05, 20.61], [-0.01, -5.77, 20.61], [-0.05, -5.78, 23.94], [-1.31, -5.05, 23.93], [-2.49, -2.89, 7.34], [-1.23, -3.61, 7.34], [-1.26, -3.62, 10.67], [-2.51, -2.9, 10.67], [-2.5, -2.89, 14.03], [-1.25, -3.61, 14.03], [-1.25, -3.61, 17.27], [-2.5, -2.89, 17.27], [-2.51, -2.88, 20.61], [-1.26, -3.61, 20.61], [-1.3, -3.61, 23.92], [-2.56, -2.89, 23.94], [-3.74, -0.72, 7.34], [-2.49, -1.44, 7.34], [-2.51, -1.45, 10.67], [-3.76, -0.73, 10.67], [-3.75, -0.72, 14.03], [-2.5, -1.44, 14.03], [-2.5, -1.44, 17.27], [-3.75, -0.72, 17.27], [-3.77, -0.72, 20.61], [-2.51, -1.44, 20.62], [-2.56, -1.44, 23.94], [-3.81, -0.72, 23.96], [0.02, -2.89, 7.34], [-3.74, -3.61, 7.34], [-3.76, -3.62, 10.67], [-0.01, -2.9, 10.67], [0.0, -2.89, 14.03], [-3.75, -3.61, 14.03], [-3.75, -3.61, 17.27], [0.0, -2.89, 17.27], [-0.01, -2.88, 20.61], [-3.77, -3.61, 20.61], [-3.81, -3.61, 23.96], [-0.05, -2.89, 23.95], [-1.23, -0.72, 7.34], [0.02, -1.44, 7.34], [-0.01, -1.45, 10.67], [-1.26, -0.73, 10.67], [-1.25, -0.72, 14.03], [0.0, -1.44, 14.03], [0.0, -1.44, 17.27], [-1.25, -0.72, 17.27], [-1.26, -0.72, 20.61], [-0.01, -1.44, 20.61], [-0.05, -1.44, 23.96], [-1.31, -0.72, 23.96], [-1.23, -13.72, 7.34], [0.02, -14.45, 7.34], [-0.01, -14.46, 10.67], [-1.26, -13.73, 10.67], [-1.25, -13.72, 14.03], [0.0, -14.45, 14.03], [0.0, -14.45, 17.27], [-1.25, -13.72, 17.27], [-1.26, -13.72, 20.61], [-0.01, -14.44, 20.61], [-0.05, -14.44, 23.95], [-1.31, -13.72, 23.96], [-3.74, -13.72, 7.34], [-2.49, -14.45, 7.34], [-2.51, -14.46, 10.67], [-3.76, -13.73, 10.67], [-3.75, -13.72, 14.03], [-2.5, -14.45, 14.03], [-2.5, -14.45, 17.27], [-3.75, -13.72, 17.27], [-3.76, -13.72, 20.61], [-2.51, -14.44, 20.61], [-2.56, -14.44, 23.94], [-3.81, -13.72, 23.92], [-3.48, -11.75, 43.01], [-1.05, -12.95, 42.45], [-1.96, -13.34, 41.3], [0.49, -14.54, 40.76], [-2.03, -13.33, 38.45], [0.41, -14.55, 37.92], [-2.03, -11.09, 36.73], [0.41, -12.32, 36.21], [-2.12, -11.12, 33.9], [0.32, -12.34, 33.38], [-0.55, -12.67, 32.19], [-3.12, -13.88, 31.67], [-0.68, -12.68, 29.37], [-3.21, -13.85, 28.81], [0.86, -14.25, 27.7], [-3.29, -11.65, 27.14], [-3.17, -0.38, 43.01], [-0.74, -1.58, 42.45], [-1.65, -1.96, 41.3], [-4.2, -3.16, 40.76], [-1.72, -1.95, 38.45], [-4.28, -3.17, 37.92], [-0.46, -14.88, 36.73], [-4.28, -0.94, 36.21], [-0.55, -14.91, 33.9], [-4.37, -0.96, 33.38], [-0.24, -1.3, 32.19], [-2.8, -2.5, 31.66], [-0.36, -1.3, 29.36], [-2.89, -2.47, 28.8], [-3.83, -2.86, 27.69], [-2.94, -0.26, 27.14], [-1.6, -4.17, 43.01], [-4.18, -5.37, 42.45], [-0.08, -5.75, 41.3], [-2.64, -6.95, 40.76], [-0.15, -5.74, 38.45], [-2.72, -6.96, 37.92], [-0.15, -3.5, 36.73], [-2.72, -4.73, 36.21], [-0.24, -3.53, 33.9], [-2.81, -4.75, 33.38], [-3.68, -5.09, 32.19], [-1.24, -6.29, 31.66], [-3.79, -5.09, 29.35], [-1.32, -6.27, 28.8], [-2.25, -6.66, 27.67], [-1.38, -4.05, 27.13], [-0.04, -7.96, 43.01], [-2.61, -9.16, 42.45], [-3.53, -9.55, 41.3], [-1.07, -10.75, 40.76], [-3.59, -9.53, 38.45], [-1.15, -10.75, 37.92], [-3.59, -7.3, 36.73], [-1.15, -8.53, 36.21], [-3.68, -7.33, 33.9], [-1.24, -8.55, 33.38], [-2.11, -8.88, 32.19], [0.33, -10.09, 31.66], [-2.24, -8.87, 29.36], [0.22, -10.07, 28.81], [-0.71, -10.45, 27.69], [0.19, -7.86, 27.14]], "largest_force_eV_per_A": 0.039}, "run_times": ["structure search with the learned potential PET-MAD and D3 (232 atoms): 865 s on 16 vCPUs (AMD EPYC).", "r²SCAN+rVV10 potentials and edges of a bulk crystal in our DFT code, 2 runs (4 atoms): 3 to 5 s each on 16 vCPUs (AMD EPYC).", "HSE06 band edges of a bulk crystal in our DFT code, 2 runs (4 atoms): 4 to 6 s each on 16 vCPUs (AMD EPYC).", "r²SCAN+rVV10 relaxation of a slab in our DFT code, 3 runs (64 to 232 atoms): 48 to 377 s each on 16 vCPUs (AMD EPYC).", "r²SCAN+rVV10 single point of a slab in our DFT code, 3 runs (64 to 232 atoms): 35 to 171 s each on 16 vCPUs (AMD EPYC, Intel Xeon)."]}